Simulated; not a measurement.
{"material": "P6/mmm TaB₂(10-11) on I4₁/amd TbVO₄(110)", "family": "metals on semiconductors and insulators", "design": {"substrate": "TbVO4", "film": "TaB2", "fit": 1}, "method": "One abrupt interface between two stoichiometric slabs in vacuum, at 0 K, with the film strained to the substrate. Indices are on the axes of each space group's standard setting. Each crystal was relaxed beforehand in r²SCAN+rVV10 in VASP. The learned potential PET-MAD ranked its faces and endings, and with D3 chose the arrangement, and but for magnetic metals and some other magnets set the film's thinning and inner displacements and each slab's far face, which DFT holds as they are. r²SCAN+rVV10 in our DFT code (PAW, 480 eV, dipole correction) relaxed up to 6 Å on each side of the interface, and the same atoms of each slab alone, for up to three pairs of endings. The values are those of the pair with the highest work of separation less the cost of its two cuts, which is the potential's less what the bare slabs gain in DFT. Band edges are those of the unstrained bulk crystals in HSE06, plus any spin–orbit shift from r²SCAN in VASP, lined up by the atoms' potentials in each slab's middle, and followed to the interface along any field there.", "check_against_measurements": {"summary": "The barriers were compared with published measurements on 249 pairs, whatever face was measured and with a pair's two barriers related by its measured gap, and were 0.45 eV off for electrons and 0.53 for holes (root mean square), with the largest misses on wide gaps. Their differences between two substrates under one metal beat predicting none, though for electrons only narrowly without the gaps of over 5 eV, but those between two metals on one substrate didn't: they were 0.44 eV off against 0.38, though 70% of those measured at 0.2 eV or more had the right sign. The works were compared with those of 62 pairs, mostly from liquid drops on ceramics or glass and then raised by 28% (the median by which the solid metals' calculated surface energies exceed their liquids' measured surface tensions), and were 0.76 J/m² too high on average, most of all on nitrides, SiC and diamond, and their differences were worse than predicting none (1.04 against 0.54 J/m²). The dipole is unchecked. Where two metals' barriers were calculated to differ by 0.65 eV or more, the measured difference was typically a third of that, so a ranking of metals is the calculation's, and may not hold in real contacts. The 25 electron barriers that were calculated at 0.6 eV or less, with 1.5 eV or more for holes, were 0.5 eV too low on average. About a fifth of the library was added after this comparison: most of its magnets, ordered alloys and semimetals, every crystal of over 24 atoms, and those with Pr, Nd or a noble gas. Eleven electron barriers with those metals, seven of them Cr's, were then 0.77 eV off, or 0.43 without Cr on BN, which was 2.2 eV too low. Three more were stopped unfinished.", "properties": {"electron barrier": {"bar": "missed, with an error in a change of substrate of 0.63 eV, against a bar of 0.40 and 1.31 for predicting no change", "least_change_taken_as_resolved": "0.65 eV"}, "hole barrier": {"bar": "missed, with an error in a change of substrate of 0.80 eV, against a bar of 0.40 and 1.71 for predicting no change", "least_change_taken_as_resolved": "0.8 eV"}}, "failed": {"a barrier's change between two metals on one substrate": "an error of 0.44 eV, against a bar of 0.40 and 0.38 for predicting no change", "work of separation": "an error in a change of 1.04 J/m², against a bar of 0.45 and 0.54 for predicting no change"}}, "known_limit": "Against measurements of liquid metals on crystals with a gap, this method's works of separation did worse than predicting no change. They are those of ideal, clean faces, and can be many times the measured ones, above all on diamond, SiC and nitrides. Where our DFT code holds a lanthanide's 4f shell in the core, it uses pslibrary's PAW files with an added f projector. That projector was set by agreement with VASP, so a repeat in VASP isn't wholly independent.", "warnings": ["The 4f electrons of Tb are held in the core, as for a trivalent atom, by pslibrary's PAW files with an added f projector that was set by agreement with VASP.", "Nothing tests how far the two crystals would react in time, or whether this interface could be grown. Other faces, endings or oxygen contents can give very different values."], "caution": "Some of these results are doubtful; see the notes after them.", "substrate": {"formula": "TbVO4", "space_group": "I4_1/amd", "lattice_lengths_A": [7.128, 7.128, 6.293], "face": "(110)", "cells_in_the_ending": 1, "outer_planes_before_relaxing": "O₂, TbV at 0.9 Å, O₂ at 1.9 Å, O₂ at 2.5 Å", "on_the_relaxed_bare_face": "each element's outermost atom lies at a depth of 0.0 Å for O, 0.9 Å for V and 1.1 Å for Tb", "hse06_gap_eV": 4.46, "r2scan_rvv10_gap_without_spin_orbit_coupling_eV": 3.3, "spin_orbit_coupling_included": true, "bare_ionisation_energy_eV": 8.8, "bare_electron_affinity_eV": 4.34}, "film": {"formula": "TaB2", "space_group": "P6/mmm", "lattice_lengths_A": [3.082, 3.082, 3.31], "face": "(10-11)", "cells_in_the_ending": 1, "outer_planes_before_relaxing": "B, Ta at 0.3 Å, B at 0.7 Å, B at 2.1 Å", "on_the_relaxed_bare_face": "each element's outermost atom lies at a depth of 0.0 Å for B and 0.4 Å for Ta", "note": "The lattice lengths are the unstrained crystal's, and the bare levels the strained film's.", "bare_work_function_eV": 4.54}, "fit": "7 cells of TaB₂(10-11) on 3 of TbVO₄(110), with [01-1-1] along [001], in 95.1 Å² and 270 atoms; the film is strained by +3.6% and +0.1% in the plane and −0.4% along its normal", "values": {"electron_barrier_eV": 0.42, "hole_barrier_eV": 4.03, "work_of_separation_J_per_m2": 1.15, "shortest_distance_across_A": 2.05, "interface_dipole_eV": -0.23}, "standard_errors": {"electron_barrier_eV": 0.2, "hole_barrier_eV": 0.2, "interface_dipole_eV": 0.2}, "definitions": {"electron_barrier_eV": "The substrate's conduction edge less the Fermi level.", "hole_barrier_eV": "The Fermi level less the substrate's valence edge.", "work_of_separation_J_per_m2": "The energy to part the interface into two relaxed slabs, with the film still strained.", "shortest_distance_across_A": "The shortest distance between an atom of the substrate and one of the film.", "interface_dipole_eV": "How far joining raises the film's levels against the substrate's, from where a common vacuum level puts them.", "standard_errors": "Rough allowances for tied endings, a field in a slab, charge in r²SCAN's bands or a semimetal's gap on the k-mesh. They aren't statistical, and leave out the method's own error."}, "search": ["the learned potential PET-MAD, with D3's dispersion, relaxed 32 placings, and has a work of separation of 1.29 J/m² for this one", "TbVO₄ ends, before relaxing and in one cell of its face, in O₂, TbV at 0.9 Å, O₂ at 1.9 Å, O₂ at 2.5 Å", "TaB₂ ends, before relaxing and in one cell of its face, in B, Ta at 0.3 Å, B at 0.7 Å, B at 2.1 Å", "the potential has no spin, and was given Y in place of Tb"], "other_endings": [], "bonding": "shortest distance across 2.05 Å (Ta–O, the film's atom first); contacts within 1.17 times their covalent radii and 0.7 Å of both atoms' shortest: Ta–O 6.3 per nm² at 2.05–2.21 Å, B–V 1.1 per nm² at 2.59 Å, B–Tb 4.2 per nm² at 2.77–3.15 Å", "structure": {"cell_A": [[3.332, 5.338, 0.0], [-14.492, 5.338, 0.0], [0.0, 0.0, 46.08]], "symbols": "O O Tb V O O O O Tb V O O O O Tb V O O O O Tb V O O O O Tb V O O O O Tb V O O O O Tb V O O O O Tb V O O O O Tb V O O O O Tb V O O O O Tb V O O O O Tb V O O O O Tb V O O O O Tb V O O O O Tb V O O O O Tb V O O O O Tb V O O O O Tb V O O O O Tb V O O O O Tb V O O O O Tb V O O O O Tb V O O O O Tb V O O O O Tb V O O B Ta B B Ta B B Ta B B Ta B B Ta B B Ta B B Ta B B Ta B B Ta B B Ta B B Ta B B Ta B B Ta B B Ta B B Ta B B Ta B B Ta B B Ta B B Ta B B Ta B B Ta B B Ta B B Ta B B Ta B B Ta B B Ta B B Ta B B Ta B B Ta B B Ta B B Ta B B Ta B B Ta B B Ta B B Ta B B Ta B B Ta B B Ta B B Ta B B Ta B B Ta B B Ta B", "substrate_atoms": 144, "positions_from_the_learned_potential_A": [[-3.93, 6.56, 7.0], [-9.83, 9.46, 7.0], [-5.58, 5.34, 8.1], [-9.86, 8.01, 7.87], [-5.35, 7.64, 8.82], [-8.43, 8.38, 8.83], [-7.17, 5.76, 9.58], [-9.94, 4.92, 9.59], [-6.88, 8.01, 10.44], [-8.55, 5.34, 10.5], [-8.75, 6.75, 11.42], [-8.35, 3.92, 11.41], [-7.99, 9.26, 12.06], [-5.78, 6.76, 12.06], [-9.85, 8.01, 12.99], [-5.58, 5.34, 12.99], [-12.89, 4.9, 13.92], [-4.21, 5.77, 13.92], [-5.52, 8.44, 14.58], [-8.25, 7.57, 14.58], [-8.55, 5.34, 15.51], [-6.88, 8.01, 15.51], [-10.43, 4.09, 16.44], [-6.67, 6.59, 16.44], [-3.7, 6.59, 17.1], [-10.06, 9.43, 17.1], [-5.58, 5.34, 18.03], [-9.85, 8.01, 18.03], [-5.28, 7.57, 18.96], [-8.49, 8.44, 18.96], [-7.18, 5.77, 19.62], [-9.92, 4.9, 19.62], [-6.88, 8.01, 20.55], [-8.55, 5.34, 20.55], [-8.75, 6.76, 21.49], [-8.36, 3.9, 21.47], [-7.89, 9.26, 22.13], [-5.88, 6.74, 22.15], [-9.77, 8.08, 23.03], [-5.75, 5.28, 23.04], [-12.68, 4.96, 23.96], [-4.46, 5.71, 24.05], [-5.52, 8.42, 24.8], [-8.26, 7.57, 24.76], [-8.56, 5.33, 25.58], [-6.91, 7.99, 25.71], [-10.49, 4.28, 26.4], [-6.59, 6.37, 26.38], [-9.87, 6.56, 7.0], [-1.28, 4.12, 7.0], [-11.52, 5.34, 8.1], [-1.31, 2.67, 7.87], [-11.29, 7.64, 8.82], [0.12, 3.04, 8.83], [-13.11, 5.76, 9.58], [1.95, 4.92, 9.59], [1.67, 2.67, 10.44], [-0.0, 0.0, 10.5], [-0.2, 1.41, 11.42], [-10.96, 9.26, 11.41], [0.56, 3.92, 12.06], [-11.72, 6.76, 12.06], [-1.3, 2.67, 12.99], [-11.52, 5.34, 12.99], [-1.01, 4.9, 13.92], [-10.15, 5.77, 13.92], [-11.46, 8.44, 14.58], [0.3, 2.23, 14.58], [-14.49, 5.34, 15.51], [1.67, 2.67, 15.51], [1.46, 4.09, 16.44], [-12.62, 6.59, 16.44], [-9.65, 6.59, 17.1], [-1.51, 4.09, 17.1], [-11.52, 5.34, 18.03], [-1.3, 2.67, 18.03], [-11.22, 7.57, 18.96], [0.06, 3.1, 18.96], [-13.12, 5.77, 19.62], [1.97, 4.9, 19.62], [1.67, 2.67, 20.55], [-14.49, 5.34, 20.55], [-0.17, 1.44, 21.51], [-10.93, 9.28, 21.49], [0.65, 3.94, 22.26], [-11.64, 6.81, 22.13], [-1.29, 2.66, 23.04], [-11.35, 5.39, 23.0], [-1.01, 4.76, 24.07], [-10.02, 5.85, 23.95], [-11.26, 8.77, 24.65], [0.59, 2.48, 24.99], [-14.07, 5.64, 25.44], [-12.46, 8.36, 25.82], [2.12, 4.73, 26.49], [-11.73, 6.89, 26.39], [-1.32, 1.22, 7.0], [-7.22, 4.12, 7.0], [0.36, 5.34, 8.1], [-7.25, 2.67, 7.87], [-2.74, 2.3, 8.82], [-5.82, 3.04, 8.83], [-1.23, 5.76, 9.58], [-3.99, 4.92, 9.59], [-4.28, 2.67, 10.44], [-2.61, 5.34, 10.5], [-2.81, 6.75, 11.42], [-2.41, 3.92, 11.41], [-5.38, 3.92, 12.06], [-3.17, 1.42, 12.06], [-7.25, 2.67, 12.99], [0.36, 5.34, 12.99], [-6.95, 4.9, 13.92], [1.73, 5.77, 13.92], [-2.91, 3.1, 14.58], [-5.64, 2.23, 14.58], [-2.61, 5.34, 15.51], [-4.28, 2.67, 15.51], [-4.48, 4.09, 16.44], [-0.73, 6.59, 16.44], [-1.1, 1.25, 17.1], [-7.46, 4.09, 17.1], [0.36, 5.34, 18.03], [-7.25, 2.67, 18.03], [-2.67, 2.23, 18.96], [-5.88, 3.1, 18.96], [-1.24, 5.77, 19.62], [-3.98, 4.9, 19.62], [-4.28, 2.67, 20.55], [-2.61, 5.34, 20.55], [-2.85, 6.74, 21.48], [-2.43, 3.91, 21.52], [-5.45, 3.88, 22.14], [-3.2, 1.37, 22.25], [-4.06, 7.94, 23.0], [0.41, 5.33, 23.21], [-7.12, 4.8, 23.94], [-1.5, 0.56, 24.03], [-3.18, 2.9, 24.87], [-2.4, 7.2, 24.38], [-2.86, 5.04, 25.33], [-4.68, 2.34, 25.61], [-5.51, 3.6, 26.4], [-1.41, 6.17, 26.52], [-0.17, 5.98, 39.08], [-1.65, 4.15, 38.69], [0.79, 4.58, 38.75], [1.91, 4.77, 37.07], [-0.25, 5.97, 36.7], [-1.15, 1.06, 36.39], [-0.64, 4.31, 35.0], [1.8, 4.74, 34.66], [-0.4, 5.93, 34.32], [0.73, 6.13, 32.94], [-0.82, 4.28, 32.6], [1.62, 4.69, 32.26], [-1.85, 5.7, 30.87], [0.59, 6.1, 30.61], [-0.95, 4.27, 30.2], [0.13, 4.45, 28.66], [-1.96, 5.68, 28.51], [0.5, 6.11, 28.31], [0.47, 2.93, 39.08], [-1.01, 1.1, 38.69], [-13.06, 6.86, 38.75], [-11.94, 7.06, 37.07], [0.4, 2.92, 36.7], [-11.67, 8.69, 36.39], [0.01, 1.26, 35.0], [-12.05, 7.03, 34.66], [0.24, 2.88, 34.32], [1.37, 3.08, 32.94], [-0.18, 1.21, 32.6], [-12.24, 6.98, 32.24], [-1.22, 2.62, 30.89], [1.21, 3.02, 30.53], [-0.33, 1.16, 30.2], [0.72, 1.35, 28.62], [-1.36, 2.58, 28.62], [0.98, 2.99, 28.19], [-13.38, 5.22, 39.08], [-11.52, 8.72, 38.69], [-9.08, 9.15, 38.75], [-7.97, 9.35, 37.07], [-13.45, 5.21, 36.7], [-11.03, 5.64, 36.39], [-10.51, 8.89, 35.0], [-8.08, 9.32, 34.66], [-13.6, 5.17, 34.32], [-12.48, 5.37, 32.94], [-10.69, 8.83, 32.58], [-8.27, 9.27, 32.24], [2.74, 4.87, 30.88], [-12.66, 5.3, 30.53], [-10.88, 8.78, 30.15], [-9.78, 8.96, 28.59], [2.53, 4.85, 28.5], [-12.88, 5.26, 28.2], [-9.41, 7.5, 39.08], [-10.88, 5.67, 38.69], [-8.44, 6.1, 38.75], [-7.32, 6.3, 37.07], [-9.48, 7.5, 36.7], [-7.05, 7.92, 36.39], [-9.87, 5.84, 35.0], [-7.44, 6.27, 34.66], [-9.63, 7.46, 34.32], [-8.5, 7.66, 32.94], [-10.06, 5.79, 32.58], [-7.62, 6.23, 32.24], [-11.12, 7.16, 30.85], [-8.67, 7.6, 30.51], [-10.23, 5.75, 30.14], [-9.1, 5.95, 28.61], [-11.33, 7.09, 28.44], [-8.85, 7.58, 28.14], [-8.76, 4.45, 39.08], [-6.91, 7.96, 38.69], [-7.8, 3.05, 38.75], [-6.68, 3.25, 37.07], [-8.84, 4.45, 36.7], [-6.41, 4.87, 36.39], [-5.9, 8.12, 35.0], [-6.79, 3.22, 34.66], [-8.99, 4.41, 34.32], [-7.86, 4.61, 32.94], [-6.08, 8.09, 32.58], [-6.98, 3.19, 32.25], [-10.46, 4.13, 30.84], [-8.01, 4.57, 30.52], [-6.23, 8.05, 30.14], [-5.07, 8.25, 28.61], [-10.64, 4.08, 28.44], [-8.12, 4.55, 28.22], [-4.79, 6.74, 39.08], [-6.26, 4.91, 38.69], [-3.82, 5.34, 38.75], [-2.71, 5.53, 37.07], [-4.86, 6.73, 36.7], [-2.44, 7.16, 36.39], [-5.25, 5.07, 35.0], [-2.82, 5.51, 34.66], [-5.01, 6.7, 34.32], [-3.88, 6.9, 32.94], [-5.44, 5.04, 32.58], [-3.0, 5.48, 32.25], [-6.48, 6.43, 30.85], [-4.02, 6.87, 30.54], [-5.57, 5.02, 30.15], [-4.41, 5.23, 28.65], [-6.62, 6.39, 28.44], [-4.12, 6.86, 28.19], [-4.15, 3.69, 39.08], [-2.29, 7.2, 38.69], [-3.18, 2.29, 38.75], [-2.07, 2.48, 37.07], [-4.22, 3.68, 36.7], [-1.79, 4.11, 36.39], [-4.61, 2.02, 35.0], [-2.18, 2.45, 34.66], [-4.37, 3.64, 34.32], [-3.24, 3.85, 32.94], [-4.8, 2.0, 32.59], [-2.36, 2.43, 32.26], [-5.83, 3.4, 30.85], [-3.38, 3.84, 30.56], [-4.92, 2.0, 30.18], [-3.74, 2.21, 28.71], [-5.96, 3.38, 28.45], [-3.41, 3.84, 28.2]], "relaxed_positions_A": [[-3.93, 6.56, 7.0], [-9.83, 9.46, 7.0], [-5.58, 5.34, 8.1], [-9.86, 8.01, 7.87], [-5.35, 7.64, 8.82], [-8.43, 8.38, 8.83], [-7.17, 5.76, 9.58], [-9.94, 4.92, 9.59], [-6.88, 8.01, 10.44], [-8.55, 5.34, 10.5], [-8.75, 6.75, 11.42], [-8.35, 3.92, 11.41], [-7.99, 9.26, 12.06], [-5.78, 6.76, 12.06], [-9.85, 8.01, 12.99], [-5.58, 5.34, 12.99], [-12.89, 4.9, 13.92], [-4.21, 5.77, 13.92], [-5.52, 8.44, 14.58], [-8.25, 7.57, 14.58], [-8.55, 5.34, 15.51], [-6.88, 8.01, 15.51], [-10.43, 4.09, 16.44], [-6.67, 6.59, 16.44], [-3.7, 6.59, 17.1], [-10.06, 9.43, 17.1], [-5.58, 5.34, 18.03], [-9.85, 8.01, 18.03], [-5.28, 7.57, 18.96], [-8.49, 8.44, 18.96], [-7.18, 5.77, 19.62], [-9.92, 4.9, 19.62], [-6.88, 8.01, 20.55], [-8.55, 5.34, 20.55], [-8.76, 6.75, 21.48], [-8.35, 3.9, 21.46], [-7.89, 9.25, 22.12], [-5.89, 6.74, 22.13], [-9.77, 8.09, 23.08], [-5.77, 5.28, 23.02], [-12.69, 4.98, 23.92], [-4.47, 5.71, 24.02], [-5.52, 8.41, 24.84], [-8.26, 7.57, 24.79], [-8.56, 5.33, 25.59], [-6.91, 7.99, 25.76], [-10.5, 4.29, 26.4], [-6.62, 6.35, 26.39], [-9.87, 6.56, 7.0], [-1.28, 4.12, 7.0], [-11.52, 5.34, 8.1], [-1.31, 2.67, 7.87], [-11.29, 7.64, 8.82], [0.12, 3.04, 8.83], [-13.11, 5.76, 9.58], [1.95, 4.92, 9.59], [1.67, 2.67, 10.44], [-0.0, 0.0, 10.5], [-0.2, 1.41, 11.42], [-10.96, 9.26, 11.41], [0.56, 3.92, 12.06], [-11.72, 6.76, 12.06], [-1.3, 2.67, 12.99], [-11.52, 5.34, 12.99], [-1.01, 4.9, 13.92], [-10.15, 5.77, 13.92], [-11.46, 8.44, 14.58], [0.3, 2.23, 14.58], [-14.49, 5.34, 15.51], [1.67, 2.67, 15.51], [1.46, 4.09, 16.44], [-12.62, 6.59, 16.44], [-9.65, 6.59, 17.1], [-1.51, 4.09, 17.1], [-11.52, 5.34, 18.03], [-1.3, 2.67, 18.03], [-11.22, 7.57, 18.96], [0.06, 3.1, 18.96], [-13.12, 5.77, 19.62], [1.97, 4.9, 19.62], [1.67, 2.67, 20.55], [-14.49, 5.34, 20.55], [-0.18, 1.43, 21.49], [-10.92, 9.28, 21.47], [0.64, 3.94, 22.23], [-11.63, 6.81, 22.1], [-1.27, 2.66, 23.1], [-11.35, 5.39, 22.98], [-1.01, 4.78, 24.05], [-10.02, 5.85, 23.94], [-11.25, 8.79, 24.68], [0.57, 2.52, 24.95], [-14.01, 5.67, 25.49], [-12.48, 8.39, 25.82], [2.15, 4.75, 26.51], [-11.84, 6.88, 26.37], [-1.32, 1.22, 7.0], [-7.22, 4.12, 7.0], [0.36, 5.34, 8.1], [-7.25, 2.67, 7.87], [-2.74, 2.3, 8.82], [-5.82, 3.04, 8.83], [-1.23, 5.76, 9.58], [-3.99, 4.92, 9.59], [-4.28, 2.67, 10.44], [-2.61, 5.34, 10.5], [-2.81, 6.75, 11.42], [-2.41, 3.92, 11.41], [-5.38, 3.92, 12.06], [-3.17, 1.42, 12.06], [-7.25, 2.67, 12.99], [0.36, 5.34, 12.99], [-6.95, 4.9, 13.92], [1.73, 5.77, 13.92], [-2.91, 3.1, 14.58], [-5.64, 2.23, 14.58], [-2.61, 5.34, 15.51], [-4.28, 2.67, 15.51], [-4.48, 4.09, 16.44], [-0.73, 6.59, 16.44], [-1.1, 1.25, 17.1], [-7.46, 4.09, 17.1], [0.36, 5.34, 18.03], [-7.25, 2.67, 18.03], [-2.67, 2.23, 18.96], [-5.88, 3.1, 18.96], [-1.24, 5.77, 19.62], [-3.98, 4.9, 19.62], [-4.28, 2.67, 20.55], [-2.61, 5.34, 20.55], [-2.86, 6.75, 21.46], [-2.42, 3.92, 21.51], [-5.46, 3.88, 22.12], [-3.19, 1.37, 22.22], [-4.07, 7.93, 23.06], [0.42, 5.33, 23.18], [-7.14, 4.81, 23.92], [-1.49, 0.54, 24.02], [-3.14, 2.88, 24.85], [-2.39, 7.18, 24.37], [-2.88, 5.03, 25.34], [-4.65, 2.32, 25.59], [-5.43, 3.61, 26.35], [-1.4, 6.14, 26.5], [-0.2, 5.97, 39.1], [-1.67, 4.13, 38.7], [0.77, 4.56, 38.76], [1.89, 4.76, 37.08], [-0.27, 5.96, 36.72], [-1.17, 1.05, 36.4], [-0.66, 4.3, 35.02], [1.77, 4.73, 34.67], [-0.42, 5.92, 34.33], [0.71, 6.12, 32.95], [-0.83, 4.26, 32.62], [1.61, 4.68, 32.27], [-1.85, 5.69, 30.89], [0.59, 6.09, 30.63], [-0.96, 4.26, 30.21], [0.15, 4.46, 28.67], [-1.93, 5.71, 28.53], [0.49, 6.11, 28.32], [0.45, 2.91, 39.1], [-1.03, 1.08, 38.7], [-13.08, 6.85, 38.76], [-11.96, 7.05, 37.08], [0.37, 2.91, 36.72], [-11.69, 8.67, 36.4], [-0.02, 1.25, 35.02], [-12.08, 7.02, 34.67], [0.22, 2.87, 34.33], [1.35, 3.07, 32.95], [-0.19, 1.21, 32.62], [-12.25, 6.97, 32.25], [-1.22, 2.62, 30.88], [1.22, 3.02, 30.55], [-0.33, 1.16, 30.21], [0.73, 1.36, 28.62], [-1.37, 2.58, 28.62], [0.97, 2.99, 28.2], [-13.4, 5.2, 39.1], [-11.55, 8.71, 38.7], [-9.11, 9.14, 38.76], [-7.99, 9.33, 37.08], [-13.48, 5.19, 36.72], [-11.05, 5.62, 36.4], [-10.53, 8.87, 35.02], [-8.1, 9.3, 34.67], [-13.63, 5.16, 34.33], [-12.5, 5.36, 32.95], [-10.7, 8.82, 32.61], [-8.28, 9.26, 32.25], [2.75, 4.88, 30.89], [-12.66, 5.3, 30.54], [-10.87, 8.78, 30.17], [-9.76, 8.97, 28.5], [2.56, 4.84, 28.51], [-12.87, 5.28, 28.2], [-9.43, 7.49, 39.1], [-10.9, 5.66, 38.7], [-8.46, 6.09, 38.76], [-7.35, 6.28, 37.08], [-9.5, 7.48, 36.72], [-7.07, 7.91, 36.4], [-9.89, 5.82, 35.02], [-7.46, 6.25, 34.67], [-9.65, 7.44, 34.33], [-8.52, 7.64, 32.95], [-10.07, 5.78, 32.6], [-7.64, 6.22, 32.25], [-11.11, 7.16, 30.85], [-8.68, 7.61, 30.51], [-10.22, 5.75, 30.15], [-9.08, 5.96, 28.57], [-11.32, 7.11, 28.45], [-8.85, 7.58, 28.13], [-8.79, 4.44, 39.1], [-6.93, 7.95, 38.7], [-7.82, 3.04, 38.76], [-6.7, 3.23, 37.08], [-8.86, 4.43, 36.72], [-6.43, 4.86, 36.4], [-5.92, 8.11, 35.02], [-6.82, 3.2, 34.67], [-9.01, 4.39, 34.33], [-7.88, 4.59, 32.95], [-6.09, 8.08, 32.6], [-6.99, 3.18, 32.26], [-10.46, 4.13, 30.85], [-8.0, 4.58, 30.53], [-6.23, 8.05, 30.15], [-5.04, 8.26, 28.53], [-10.62, 4.09, 28.45], [-8.11, 4.56, 28.21], [-4.81, 6.73, 39.1], [-6.29, 4.9, 38.7], [-3.85, 5.32, 38.76], [-2.73, 5.52, 37.08], [-4.89, 6.72, 36.72], [-2.46, 7.15, 36.4], [-5.28, 5.06, 35.02], [-2.84, 5.49, 34.67], [-5.04, 6.68, 34.33], [-3.91, 6.88, 32.95], [-5.46, 5.03, 32.61], [-3.01, 5.47, 32.27], [-6.48, 6.43, 30.86], [-4.02, 6.87, 30.54], [-5.57, 5.02, 30.18], [-4.39, 5.25, 28.59], [-6.58, 6.4, 28.44], [-4.1, 6.87, 28.17], [-4.17, 3.68, 39.1], [-2.31, 7.19, 38.7], [-3.2, 2.27, 38.76], [-2.09, 2.47, 37.08], [-4.24, 3.67, 36.72], [-1.82, 4.1, 36.4], [-4.63, 2.01, 35.02], [-2.2, 2.44, 34.67], [-4.39, 3.63, 34.33], [-3.27, 3.83, 32.95], [-4.81, 1.99, 32.61], [-2.37, 2.42, 32.27], [-5.84, 3.4, 30.87], [-3.39, 3.84, 30.57], [-4.94, 1.99, 30.2], [-3.74, 2.21, 28.7], [-5.9, 3.39, 28.5], [-3.42, 3.83, 28.2]], "largest_force_eV_per_A": 0.079}, "notes_on_the_results": {"warnings": ["The Fermi level has reached r²SCAN's own conduction band, whose carriers hold it back, so the barriers are less sure. The edges are read just behind the relaxed atoms."]}, "run_times": ["structure search with the learned potential PET-MAD and D3 (270 atoms): 480 s on 16 vCPUs (AMD EPYC).", "r²SCAN+rVV10 potentials and edges of a bulk crystal in our DFT code (12 atoms): 8 s on 16 vCPUs (AMD EPYC).", "HSE06 band edges of a bulk crystal in our DFT code (12 atoms): 52 s on 16 vCPUs (AMD EPYC).", "r²SCAN+rVV10 relaxation of a slab in our DFT code, 3 runs (126 to 270 atoms): 269 to 1,204 s each on 16 vCPUs (Intel Xeon).", "r²SCAN+rVV10 single point of a slab in our DFT code (270 atoms): 535 s on 60 vCPUs (Intel Xeon).", "r²SCAN+rVV10 single point of a slab in our DFT code, 2 runs (126 to 144 atoms): 95 to 212 s each on 16 vCPUs (Intel Xeon)."]}